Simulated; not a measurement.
{"formula": "Tl3Cu3V2S8", "space_group": "C2", "property": "Bader charges", "method": {"name": "r²SCAN, with Bader's analysis of the density", "program": "our DFT code", "known_error": "In our tests on over 100 crystals, our DFT code's and VASP's mean charges of an element differed by 0.01 e in the median, and by about 0.3 e at most, in perchlorates, where our DFT code's match a calculation with all the electrons."}, "notes": ["Sites are numbered by element in the order of the structure's list, and are given only where an element's atoms differ by 0.05 e or more.", "A Bader charge is not an oxidation state: in a salt it's usually smaller, and in an alloy it also counts how the atoms share the space.", "Our own script averages the atoms' charges, and gives any maximum of the density on a bond between two like atoms of a non-metal or metalloid to those atoms.", "The values leave out spin–orbit coupling.", "The remaining notes are on the crystal's structure and ground state.", "r²SCAN puts Cu's and Ag's filled d levels too high, so such a compound's gap is typically 0.6 to 1.1 eV too narrow, and can close."], "structure": {"cell": {"a": 19.257, "b": 5.365, "c": 7.322, "beta": 96.93}, "sites": [["Tl", "2a", 0, 0, 0], ["Tl", "4c", 0.1849, 0.5229, 0.2123], ["Cu", "2b", 0, 0.7641, 0.5], ["Cu", "4c", 0.1265, 0.2615, 0.6808], ["V", "4c", 0.1289, 0.7613, 0.6874], ["S", "4c", 0.0409, 0.5321, 0.7526], ["S", "4c", 0.0961, 0.9881, 0.4436], ["S", "4c", 0.1629, 0.0015, 0.9195], ["S", "4c", 0.2145, 0.5273, 0.6327]], "relaxed_in": "r²SCAN", "starting_structure": "a guess, made by putting other elements into another crystal's structure, and relaxing or resizing it with learned potentials"}, "values": {"mean_charges_e": {"Tl": 0.7, "Cu": 0.52, "V": 1.54, "S": -0.84}, "charges_of_unlike_sites_e": {"S1": -0.85, "S2": -0.83, "S3": -0.87, "S4": -0.82}, "mean_basin_volumes_Å3": {"Tl": 31.6, "Cu": 13.2, "V": 9.3, "S": 27.8}}, "ground_state": {"method": "r²SCAN", "program": "our DFT code", "energy_above_hull_meV_per_atom": 0, "magnetic_order": "none"}, "run_times": {"this_property": ["Our DFT code, r²SCAN single point with Bader charges (16 atoms, 135 k-points): 33 s on 16 vCPUs (Intel Xeon)."]}}